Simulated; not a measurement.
{"material": "Pmc2₁ AlGaN₂(100) [wurtzite (11-20)] on P-3m1 CaMg₂As₂(0001)", "family": "junctions of semiconductors and insulators", "design": {"substrate": "CaMg2As2", "film": "AlGaN2", "fit": 1}, "method": "One abrupt interface between two stoichiometric slabs in vacuum, at 0 K, with the film strained to the substrate. Indices are on the axes of each space group's standard setting. Each crystal was relaxed beforehand in r²SCAN+rVV10 in VASP. The learned potential PET-MAD ranked its faces and endings, and with D3 chose the arrangement, and but for magnetic metals and some other magnets set the film's thinning and inner displacements and each slab's far face, which DFT holds as they are. r²SCAN+rVV10 in our DFT code (PAW, 480 eV, dipole correction) relaxed up to 6 Å on each side of the interface, and the same atoms of each slab alone, for up to three pairs of endings. The values are those of the pair with the highest work of separation less the cost of its two cuts, which is the potential's less what the bare slabs gain in DFT. Band edges are those of the unstrained bulk crystals in HSE06, plus any spin–orbit shift from r²SCAN in VASP, lined up by the atoms' potentials in each slab's middle, and followed to the interface along any field there.", "check_against_measurements": {"summary": "The valence offsets were compared with published measurements on 103 pairs, whatever face was measured, and the conduction offsets on 40, many of them derived from measured gaps. They were 0.91 and 0.93 eV off (root mean square). Half of the valence offsets were within 0.38 eV, but 19 missed by over 1 eV, and the worst by 3.9 eV. Sorted afterwards, those with a face that is said to be made neutral by a partly filled plane, or with a warning of a field, did no better than predicting no change, and those with a gap of over 6 eV were about 1.2 eV off. The work and the dipole are unchecked. About a fifth of the library was added after this comparison: most of its magnets, ordered alloys and semimetals, every crystal of over 24 atoms, and those with Pr, Nd or a noble gas.", "properties": {"valence offset": {"bar": "missed, with a mean error in a change of 0.92 eV, against a bar of 0.35 and 1.76 for predicting no change", "least_change_taken_as_resolved": "0.95 eV"}, "conduction offset": {"bar": "missed, with a mean error in a change of 0.70 eV, against a bar of 0.35 and 1.42 for predicting no change", "least_change_taken_as_resolved": "0.95 eV"}}}, "warnings": ["Under this face, AlGaN₂'s ordered cell has planes with unlike shares of Ga and Al, where a random alloy's are alike. So its bare levels and the values belong to this ordering and ending, and needn't be the alloy's.", "AlGaN₂ is a small ordered cell, which stands for a crystal whose mixed atoms are usually disordered. Its gap and band edges may differ from a random one's by a few tenths of an eV.", "Nothing tests how far the two crystals would react in time, or whether this interface could be grown. Other faces, endings or oxygen contents can give very different values."], "substrate": {"formula": "CaMg2As2", "space_group": "P-3m1", "lattice_lengths_A": [4.335, 4.335, 7.099], "face": "(0001)", "cells_in_the_ending": 1, "outer_planes_before_relaxing": "Mg, As at 0.8 Å, Ca at 2.6 Å", "on_the_relaxed_bare_face": "each element's outermost atom lies at a depth of 0.0 Å for Mg, 0.6 Å for As and 2.5 Å for Ca", "hse06_gap_eV": 1.84, "r2scan_rvv10_gap_without_spin_orbit_coupling_eV": 1.64, "spin_orbit_coupling_included": true, "bare_ionisation_energy_eV": 3.96, "bare_electron_affinity_eV": 2.11}, "film": {"formula": "AlGaN2", "space_group": "Pmc2_1", "lattice_lengths_A": [3.141, 5.435, 5.088], "face": "(100)", "cells_in_the_ending": 1, "outer_planes_before_relaxing": "Ga₂N₂, Al₂N₂ at 1.6 Å", "on_the_relaxed_bare_face": "each element's outermost atom lies at a depth of 0.0 Å for N, 0.2 Å for Ga and 1.5 Å for Al", "note": "The lattice lengths are the unstrained crystal's, and the bare levels the strained film's.", "hse06_gap_eV": 4.39, "r2scan_rvv10_gap_without_spin_orbit_coupling_eV": 3.55, "spin_orbit_coupling_included": true, "bare_ionisation_energy_eV": 6.94, "bare_electron_affinity_eV": 2.55}, "fit": "3 cells of AlGaN₂(100) on 5 of CaMg₂As₂(0001), with [01-1] along [1-100], in 81.4 Å² and 219 atoms; the film is strained by +2.9% and −4.7% in the plane and +1.1% along its normal", "values": {"valence_offset_eV": -1.82, "conduction_offset_eV": 0.72, "work_of_separation_J_per_m2": 1.62, "shortest_distance_across_A": 2.01, "interface_dipole_eV": 1.15, "alignment": "straddling (type I), with the lower conduction edge in CaMg₂As₂ and the higher valence edge in CaMg₂As₂"}, "standard_errors": {"work_of_separation_J_per_m2": 0.03, "valence_offset_eV": 0.07, "conduction_offset_eV": 0.07, "interface_dipole_eV": 0.19}, "definitions": {"valence_offset_eV": "The film's valence edge less the substrate's.", "conduction_offset_eV": "The film's conduction edge less the substrate's.", "work_of_separation_J_per_m2": "The energy to part the interface into two relaxed slabs, with the film still strained.", "shortest_distance_across_A": "The shortest distance between an atom of the substrate and one of the film.", "interface_dipole_eV": "How far joining raises the film's levels against the substrate's, from where a common vacuum level puts them.", "standard_errors": "Rough allowances for tied endings, a field in a slab, charge in r²SCAN's bands or a semimetal's gap on the k-mesh. They aren't statistical, and leave out the method's own error."}, "search": ["the learned potential PET-MAD, with D3's dispersion, relaxed 32 placings of 2 pairs of endings, and has a work of separation of 1.63 J/m² for this one", "CaMg₂As₂ ends, before relaxing and in one cell of its face, in Mg, As at 0.8 Å, Ca at 2.6 Å", "AlGaN₂ ends, before relaxing and in one cell of its face, in Ga₂N₂, Al₂N₂ at 1.6 Å", "AlGaN₂'s indices are on its ordered cell's axes, and its (100) is the (11-20) face of its parent wurtzite"], "other_endings": ["in the same DFT with AlGaN₂ ending in Al₂N₂, Ga₂N₂ at 1.6 Å, which ranks 0.06 J/m² behind: valence offset −1.96 eV, conduction offset +0.59 eV, dipole +0.77 eV and work of separation 1.56 J/m², with a bare ionisation energy of 6.68 eV for AlGaN₂ and N–Mg nearest across (its joined cell's furthest atom, of Mg, moved 0.77 Å)", "another pair of endings ties with the first, in this ranking or in the potential's alone, so its values could have come first"], "bonding": "shortest distance across 2.01 Å (N–Mg, the film's atom first); contacts within 1.17 times their covalent radii and 0.7 Å of both atoms' shortest: N–Mg 7.4 per nm² at 2.01–2.41 Å, Ga–Mg 3.7 per nm² at 2.66–2.80 Å, Ga–As 4.9 per nm² at 2.67–2.78 Å", "structure": {"cell_A": [[0.0, 7.509, 0.0], [-10.839, -3.755, 0.0], [0.0, 0.0, 51.84]], "symbols": "Mg As Ca As Mg Mg As Ca As Mg Mg As Ca As Mg Mg As Ca As Mg Mg As Ca As Mg Mg As Ca As Mg Mg As Ca As Mg Mg As Ca As Mg Mg As Ca As Mg Mg As Ca As Mg Mg As Ca As Mg Mg As Ca As Mg Mg As Ca As Mg Mg As Ca As Mg Mg As Ca As Mg Al Al N N Ga Ga N N Al Al N N Ga Ga N N Al Al N N Ga Ga N N Al Al N N Ga Ga N N Al Al N N Ga Ga N N Al Al N N Ga Ga N N Al Al N N Ga Ga N N Al Al N N Ga Ga N N Al Al N N Ga Ga N N Al Al N N Ga Ga N N Al Al N N Ga Ga N N Al Al N N Ga Ga N N Al Al N N Ga Ga N N Al Al N N Ga Ga N N Al Al N N Ga Ga N N Al Al N N Ga Ga N N Al Al N N Ga Ga N N Al Al N N Ga Ga N N", "substrate_atoms": 75, "positions_from_the_learned_potential_A": [[-6.51, 1.26, 6.7], [-8.67, 2.51, 7.32], [-8.67, 0.0, 9.15], [-6.5, 1.25, 10.9], [-8.67, 2.5, 11.72], [-6.5, 1.25, 13.62], [-8.67, 2.5, 14.44], [-8.67, 0.0, 16.22], [-6.5, 1.25, 18.0], [-8.67, 2.5, 18.82], [-6.5, 1.25, 20.72], [-8.67, 2.5, 21.52], [-8.62, 0.04, 23.23], [-6.72, 1.33, 25.1], [-9.2, 2.7, 25.77], [-2.17, 1.26, 6.7], [-4.34, 2.51, 7.32], [-4.33, 0.0, 9.15], [-2.17, 1.25, 10.9], [-4.34, 2.5, 11.72], [-2.17, 1.25, 13.62], [-4.34, 2.5, 14.44], [-4.34, 0.0, 16.22], [-2.17, 1.25, 18.0], [-4.34, 2.5, 18.82], [-2.17, 1.25, 20.72], [-4.34, 2.49, 21.54], [-4.31, 0.09, 23.39], [-1.86, 1.23, 25.05], [-4.84, 2.78, 26.39], [-4.34, 5.01, 6.7], [-6.5, -1.25, 7.32], [-6.5, 3.76, 9.15], [-4.34, 5.01, 10.9], [-6.5, -1.25, 11.72], [-4.34, 5.01, 13.62], [-6.5, -1.25, 14.44], [-6.5, 3.75, 16.22], [-4.34, 5.01, 18.0], [-6.5, -1.25, 18.82], [-4.34, 5.01, 20.72], [-6.49, -1.25, 21.54], [-6.47, 3.74, 23.32], [-4.35, 4.98, 25.09], [-6.41, -1.04, 25.82], [-8.67, -2.5, 6.7], [-0.0, 2.51, 7.32], [-10.84, -3.75, 9.15], [-8.67, -2.5, 10.9], [0.0, 2.5, 11.72], [-8.67, -2.5, 13.62], [0.0, 2.5, 14.44], [0.0, 0.0, 16.22], [-8.67, -2.5, 18.0], [0.0, 2.5, 18.82], [-8.67, -2.5, 20.72], [-10.83, -1.25, 21.52], [-0.03, -0.01, 23.18], [-8.42, -2.52, 25.07], [-10.44, -1.18, 25.69], [-0.0, 5.01, 6.7], [-2.17, 6.26, 7.32], [-2.16, 3.76, 9.15], [-10.84, 1.25, 10.9], [-2.17, 6.26, 11.72], [0.0, 5.01, 13.62], [-2.17, 6.26, 14.44], [-2.17, 3.75, 16.22], [0.0, 5.01, 18.0], [-2.17, 6.26, 18.82], [0.0, 5.01, 20.72], [-2.19, 6.26, 21.53], [-2.25, 3.67, 23.38], [-0.23, 4.98, 24.93], [-2.27, 6.36, 25.92], [-9.97, 3.62, 44.93], [-1.93, 6.5, 44.92], [-8.65, -2.71, 45.14], [-0.83, 0.38, 45.14], [-0.31, 4.68, 43.59], [-0.91, 1.53, 43.59], [-9.83, 2.39, 43.54], [-10.36, -0.83, 43.53], [-9.94, 3.43, 41.94], [-2.11, 6.55, 41.94], [-8.63, -2.7, 41.96], [-0.8, 0.42, 41.96], [-0.31, 4.69, 40.37], [-0.89, 1.53, 40.37], [-9.82, 2.4, 40.37], [-10.34, -0.82, 40.37], [-9.93, 3.42, 38.79], [-2.12, 6.55, 38.79], [-8.63, -2.69, 38.79], [-0.8, 0.41, 38.79], [-0.31, 4.69, 37.2], [-0.9, 1.53, 37.2], [-9.83, 2.4, 37.2], [-10.35, -0.82, 37.2], [-9.93, 3.42, 35.61], [-2.12, 6.55, 35.61], [-8.63, -2.69, 35.61], [-0.8, 0.41, 35.61], [-0.31, 4.69, 34.02], [-0.9, 1.53, 34.02], [-9.83, 2.4, 34.02], [-10.35, -0.82, 34.02], [-9.94, 3.42, 32.43], [-2.1, 6.55, 32.46], [-8.65, -2.7, 32.44], [-0.8, 0.42, 32.42], [-0.29, 4.68, 30.83], [-0.88, 1.52, 30.82], [-9.85, 2.42, 30.82], [-10.33, -0.84, 30.83], [-9.92, 3.42, 29.19], [-2.06, 6.51, 29.29], [-8.64, -2.7, 29.22], [-0.82, 0.42, 29.16], [-0.12, 4.7, 27.64], [-1.17, 1.64, 27.63], [-9.6, 2.32, 27.72], [-10.52, -0.9, 27.7], [-6.36, -0.13, 44.93], [-9.16, -1.01, 44.92], [-5.03, 1.04, 45.14], [-8.06, 0.38, 45.14], [-7.53, 4.68, 43.59], [-8.13, 1.53, 43.59], [-6.21, -1.36, 43.54], [-6.74, 2.93, 43.53], [-6.32, -0.33, 41.94], [-9.34, -0.96, 41.94], [-5.01, 1.06, 41.96], [-8.03, 0.42, 41.96], [-7.54, 4.69, 40.37], [-8.12, 1.53, 40.37], [-6.21, -1.36, 40.37], [-6.73, 2.93, 40.37], [-6.32, -0.33, 38.79], [-9.35, -0.96, 38.79], [-5.02, 1.07, 38.79], [-8.02, 0.41, 38.79], [-7.54, 4.69, 37.2], [-8.12, 1.53, 37.2], [-6.21, -1.35, 37.2], [-6.73, 2.93, 37.2], [-6.32, -0.33, 35.61], [-9.35, -0.96, 35.61], [-5.02, 1.07, 35.61], [-8.02, 0.41, 35.61], [-7.54, 4.69, 34.02], [-8.12, 1.53, 34.02], [-6.21, -1.35, 34.02], [-6.73, 2.93, 34.02], [-6.35, -0.33, 32.46], [-9.35, -0.97, 32.43], [-5.04, 1.06, 32.46], [-8.05, 0.42, 32.43], [-7.57, 4.68, 30.85], [-8.14, 1.53, 30.84], [-6.24, -1.38, 30.91], [-6.75, 2.93, 30.89], [-6.37, -0.4, 29.33], [-9.4, -1.0, 29.19], [-5.11, 1.02, 29.39], [-8.04, 0.38, 29.24], [-7.47, 4.65, 27.69], [-7.82, 1.59, 27.77], [-6.23, -1.4, 27.79], [-6.53, 3.0, 27.77], [-2.75, 3.62, 44.93], [-5.54, 2.75, 44.92], [-1.42, 4.8, 45.14], [-4.44, 4.14, 45.14], [-3.92, 0.92, 43.59], [-4.52, 5.28, 43.59], [-2.6, 2.39, 43.54], [-3.13, -0.83, 43.53], [-2.71, 3.43, 41.94], [-5.72, 2.79, 41.94], [-1.4, 4.81, 41.96], [-4.41, 4.18, 41.96], [-3.92, 0.94, 40.37], [-4.5, 5.28, 40.37], [-2.6, 2.4, 40.37], [-3.12, -0.82, 40.37], [-2.71, 3.42, 38.79], [-5.73, 2.8, 38.79], [-1.4, 4.82, 38.79], [-4.41, 4.17, 38.79], [-3.93, 0.94, 37.2], [-4.51, 5.28, 37.2], [-2.6, 2.4, 37.2], [-3.12, -0.82, 37.2], [-2.71, 3.42, 35.61], [-5.73, 2.8, 35.61], [-1.4, 4.82, 35.61], [-4.41, 4.17, 35.61], [-3.93, 0.94, 34.02], [-4.51, 5.28, 34.02], [-2.6, 2.4, 34.02], [-3.12, -0.82, 34.02], [-2.7, 3.42, 32.45], [-5.73, 2.8, 32.46], [-1.4, 4.81, 32.42], [-4.41, 4.17, 32.44], [-3.91, 0.93, 30.94], [-4.5, 5.33, 30.91], [-2.59, 2.4, 30.86], [-3.09, -0.81, 30.87], [-2.73, 3.45, 29.29], [-5.68, 2.83, 29.38], [-1.37, 4.79, 29.18], [-4.4, 4.23, 29.32], [-3.82, 0.79, 28.07], [-4.51, 5.35, 27.73], [-2.95, 2.39, 27.78], [-3.11, -0.87, 27.77]], "relaxed_positions_A": [[-6.51, 1.26, 6.7], [-8.67, 2.51, 7.32], [-8.67, 0.0, 9.15], [-6.5, 1.25, 10.9], [-8.67, 2.5, 11.72], [-6.5, 1.25, 13.62], [-8.67, 2.5, 14.44], [-8.67, 0.0, 16.22], [-6.5, 1.25, 18.0], [-8.67, 2.5, 18.82], [-6.5, 1.25, 20.72], [-8.67, 2.5, 21.53], [-8.63, 0.02, 23.25], [-6.76, 1.34, 25.14], [-9.2, 2.7, 25.78], [-2.17, 1.26, 6.7], [-4.34, 2.51, 7.32], [-4.33, 0.0, 9.15], [-2.17, 1.25, 10.9], [-4.34, 2.5, 11.72], [-2.17, 1.25, 13.62], [-4.34, 2.5, 14.44], [-4.34, 0.0, 16.22], [-2.17, 1.25, 18.0], [-4.34, 2.5, 18.82], [-2.17, 1.25, 20.72], [-4.34, 2.49, 21.55], [-4.3, 0.07, 23.39], [-1.84, 1.23, 25.08], [-4.86, 2.79, 26.4], [-4.34, 5.01, 6.7], [-6.5, -1.25, 7.32], [-6.5, 3.76, 9.15], [-4.34, 5.01, 10.9], [-6.5, -1.25, 11.72], [-4.34, 5.01, 13.62], [-6.5, -1.25, 14.44], [-6.5, 3.75, 16.22], [-4.34, 5.01, 18.0], [-6.5, -1.25, 18.82], [-4.34, 5.01, 20.72], [-6.49, -1.25, 21.55], [-6.48, 3.74, 23.33], [-4.35, 4.98, 25.1], [-6.41, -1.04, 25.83], [-8.67, -2.5, 6.7], [-0.0, 2.51, 7.32], [-10.84, -3.75, 9.15], [-8.67, -2.5, 10.9], [0.0, 2.5, 11.72], [-8.67, -2.5, 13.62], [0.0, 2.5, 14.44], [0.0, 0.0, 16.22], [-8.67, -2.5, 18.0], [0.0, 2.5, 18.82], [-8.67, -2.5, 20.72], [-10.83, -1.25, 21.53], [-0.03, -0.01, 23.19], [-8.42, -2.51, 25.11], [-10.45, -1.17, 25.71], [-0.0, 5.01, 6.7], [-2.17, 6.26, 7.32], [-2.16, 3.76, 9.15], [-10.84, 1.25, 10.9], [-2.17, 6.26, 11.72], [0.0, 5.01, 13.62], [-2.17, 6.26, 14.44], [-2.17, 3.75, 16.22], [0.0, 5.01, 18.0], [-2.17, 6.26, 18.82], [0.0, 5.01, 20.72], [-2.19, 6.25, 21.53], [-2.24, 3.66, 23.38], [-0.24, 4.98, 24.95], [-2.27, 6.36, 25.93], [-9.97, 3.63, 44.96], [-1.93, 6.51, 44.95], [-8.64, -2.7, 45.17], [-0.83, 0.39, 45.17], [-0.3, 4.69, 43.62], [-0.9, 1.54, 43.62], [-9.82, 2.4, 43.57], [-10.35, -0.82, 43.57], [-9.93, 3.44, 41.97], [-2.11, 6.56, 41.97], [-8.62, -2.69, 41.99], [-0.79, 0.43, 41.99], [-0.3, 4.7, 40.4], [-0.88, 1.54, 40.4], [-9.82, 2.41, 40.4], [-10.34, -0.81, 40.4], [-9.93, 3.43, 38.82], [-2.11, 6.56, 38.82], [-8.62, -2.68, 38.82], [-0.79, 0.42, 38.82], [-0.31, 4.7, 37.23], [-0.89, 1.54, 37.23], [-9.82, 2.41, 37.23], [-10.34, -0.82, 37.23], [-9.93, 3.43, 35.64], [-2.11, 6.56, 35.64], [-8.62, -2.68, 35.64], [-0.79, 0.42, 35.64], [-0.31, 4.7, 34.06], [-0.89, 1.54, 34.06], [-9.82, 2.41, 34.06], [-10.34, -0.82, 34.06], [-9.94, 3.43, 32.46], [-2.09, 6.55, 32.48], [-8.64, -2.69, 32.47], [-0.8, 0.43, 32.45], [-0.29, 4.69, 30.84], [-0.87, 1.53, 30.83], [-9.84, 2.43, 30.85], [-10.33, -0.83, 30.85], [-9.92, 3.43, 29.21], [-2.06, 6.51, 29.31], [-8.64, -2.69, 29.24], [-0.81, 0.42, 29.18], [-0.13, 4.71, 27.64], [-1.18, 1.63, 27.64], [-9.61, 2.33, 27.74], [-10.52, -0.89, 27.72], [-6.35, -0.12, 44.96], [-9.15, -1.0, 44.95], [-5.03, 1.05, 45.17], [-8.05, 0.39, 45.17], [-7.53, 4.69, 43.62], [-8.13, 1.54, 43.62], [-6.21, -1.35, 43.57], [-6.74, 2.94, 43.57], [-6.32, -0.32, 41.97], [-9.33, -0.95, 41.97], [-5.01, 1.07, 41.99], [-8.02, 0.43, 41.99], [-7.53, 4.7, 40.4], [-8.11, 1.54, 40.4], [-6.2, -1.35, 40.4], [-6.72, 2.94, 40.4], [-6.31, -0.32, 38.82], [-9.34, -0.95, 38.82], [-5.01, 1.07, 38.82], [-8.02, 0.42, 38.82], [-7.53, 4.7, 37.23], [-8.12, 1.54, 37.23], [-6.21, -1.34, 37.23], [-6.73, 2.94, 37.23], [-6.31, -0.32, 35.64], [-9.34, -0.95, 35.64], [-5.01, 1.07, 35.64], [-8.02, 0.42, 35.64], [-7.53, 4.7, 34.06], [-8.12, 1.54, 34.06], [-6.21, -1.34, 34.06], [-6.73, 2.94, 34.06], [-6.35, -0.32, 32.48], [-9.35, -0.96, 32.46], [-5.03, 1.07, 32.49], [-8.04, 0.43, 32.46], [-7.56, 4.69, 30.87], [-8.13, 1.54, 30.86], [-6.23, -1.37, 30.94], [-6.74, 2.94, 30.92], [-6.37, -0.39, 29.35], [-9.39, -0.99, 29.21], [-5.11, 1.03, 29.42], [-8.04, 0.38, 29.26], [-7.48, 4.67, 27.7], [-7.82, 1.59, 27.77], [-6.23, -1.38, 27.81], [-6.53, 3.01, 27.79], [-2.74, 3.63, 44.96], [-5.54, 2.76, 44.95], [-1.41, 4.8, 45.17], [-4.44, 4.15, 45.17], [-3.91, 0.93, 43.62], [-4.51, 5.29, 43.62], [-2.59, 2.4, 43.57], [-3.13, -0.82, 43.57], [-2.7, 3.44, 41.97], [-5.72, 2.8, 41.97], [-1.39, 4.82, 41.99], [-4.41, 4.19, 41.99], [-3.92, 0.94, 40.4], [-4.5, 5.29, 40.4], [-2.59, 2.41, 40.4], [-3.11, -0.81, 40.4], [-2.7, 3.43, 38.82], [-5.73, 2.81, 38.82], [-1.4, 4.83, 38.82], [-4.4, 4.18, 38.82], [-3.92, 0.95, 37.23], [-4.5, 5.29, 37.23], [-2.6, 2.41, 37.23], [-3.11, -0.82, 37.23], [-2.7, 3.43, 35.64], [-5.73, 2.81, 35.64], [-1.4, 4.83, 35.64], [-4.4, 4.18, 35.64], [-3.92, 0.95, 34.06], [-4.5, 5.29, 34.06], [-2.6, 2.41, 34.06], [-3.11, -0.82, 34.06], [-2.69, 3.43, 32.47], [-5.73, 2.81, 32.49], [-1.39, 4.82, 32.45], [-4.4, 4.17, 32.48], [-3.9, 0.94, 30.96], [-4.5, 5.33, 30.93], [-2.59, 2.41, 30.89], [-3.08, -0.81, 30.9], [-2.73, 3.46, 29.3], [-5.68, 2.84, 29.4], [-1.36, 4.8, 29.21], [-4.4, 4.24, 29.35], [-3.83, 0.8, 28.08], [-4.51, 5.35, 27.75], [-2.94, 2.39, 27.81], [-3.11, -0.86, 27.79]], "largest_force_eV_per_A": 0.061}, "run_times": ["structure search with the learned potential PET-MAD and D3 (219 atoms): 744 s on 16 vCPUs (AMD EPYC).", "r²SCAN+rVV10 potentials and edges of a bulk crystal in our DFT code, 2 runs (5 to 8 atoms): 5 to 8 s each on 16 vCPUs (AMD EPYC).", "HSE06 band edges of a bulk crystal in our DFT code, 2 runs (5 to 8 atoms): 7 to 8 s each on 16 vCPUs (AMD EPYC).", "r²SCAN+rVV10 relaxation of a slab in our DFT code, 5 runs (75 to 219 atoms): 34 to 921 s each on 16 vCPUs (Intel Xeon).", "r²SCAN+rVV10 single point of a slab in our DFT code, 5 runs (75 to 219 atoms): 66 to 322 s each on 16 vCPUs (Intel Xeon)."]}